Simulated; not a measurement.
{"formula": "Zr10Ga6N", "space_group": "P-31m", "property": "orbital make-up of the electronic states", "method": {"name": "r²SCAN, with Löwdin's projections of the states", "program": "our DFT code", "known_error": "In our tests on 61 crystals, our DFT code and VASP agreed within 0.05 eV on a centre and 1 point on a share nine times in ten, but another choice of orbitals often changes a share by 10 to 60% of itself, and typically moves a centre by 0.1 eV, or by 0.3 for an early metal's d and 0.7 for a metal's p."}, "notes": ["Our DFT code projects the states on free atoms' orbitals, made orthogonal by Löwdin's method, and our own script averages over energy, so counts and shares are approximate.", "A shell's centre is the mean energy of the middle 80% of its filled states, over all its element's atoms, and its marks are the means around their 10% and 90% points. Its count includes its share of the bonds, so a formally empty shell has one too.", "What a shell has below the lowest energy that is counted, as in the 2s bands of N, O and F, is left out, so its count can be short.", "Energies are from the Fermi level, and states are counted down to −12 eV, or −17 for Ga 4s. A shell may have gaps between its marks, so its centre is a mean and needn't be a level. Weight in a distant band can pull a mark far out, and the centre too.", "Densities of states are of both spins, and are converged to about 5%, except beside narrow peaks and in dips. Those at the Fermi level are averaged over about 0.1 eV, so beside a steep edge they take in its tail.", "The rest of the states lies in shells that aren't named, such as most elements' outer s, or in no orbital, as between the atoms. Most metals' empty p shells aren't projected on, so their neighbours' counts and shares take in part of that weight."], "values": {"filled_shells": {"Zr 4d": {"electrons_per_atom": 2.9, "centre_eV": -1.61, "lower_mark_eV": -5.0, "upper_mark_eV": -0.3}, "Ga 4s": {"electrons_per_atom": 1.1, "centre_eV": -6.35, "lower_mark_eV": -7.6, "upper_mark_eV": -3.6}, "Ga 4p": {"electrons_per_atom": 2.4, "centre_eV": -1.82, "lower_mark_eV": -4.3, "upper_mark_eV": -0.5}, "N 2p": {"electrons_per_atom": 4.1, "centre_eV": -4.53, "lower_mark_eV": -5.0, "upper_mark_eV": -2.8}}, "states_at_the_fermi_level_per_eV_per_atom": 0.87, "mean_states_per_eV_per_atom_in_ranges_from_the_fermi_level": {"−1.5 to 0 eV": 0.98, "−0.3 to 0 eV": 0.8, "0 to 0.3 eV": 0.74, "0 to 1.5 eV": 0.51}, "shares_at_the_fermi_level_percent": {"Zr 4d": 83, "Ga 4p": 12, "N 2p": 1, "Ga 4s": 1, "the rest": 4}, "states_at_the_fermi_level_per_eV_per_atom_of_its_element": {"Zr 4d": 1.23, "Ga 4s": 0.014, "Ga 4p": 0.3, "N 2p": 0.15}}, "structure": {"cell": {"a": 8.08, "c": 5.714}, "sites": [["Zr", "2c", "1/3", "2/3", 0], ["Zr", "2d", "1/3", "2/3", 0.5], ["Zr", "6k", 0.2333, 0, 0.2387], ["Ga", "6k", 0.3972, 0, 0.7453], ["N", "1a", 0, 0, 0]], "relaxed_in": "r²SCAN", "starting_structure": "a guess, made by putting other elements into another crystal's structure, and relaxing or resizing it with learned potentials"}, "ground_state": {"method": "r²SCAN", "program": "our DFT code", "energy_above_hull_meV_per_atom": 7, "magnetic_order": "none"}, "notes_on_the_results": {"notes": ["Within 1.5 eV of the Fermi level the density of states, per eV and atom and averaged over about 0.1 eV, is highest (1.26) at −1.30 eV. It stays above half of that from −1.53 to +0.23 eV. Within 1.5 eV of the Fermi level it is lowest (0.24) at +1.45 eV."]}, "run_times": {"this_property": ["Our DFT code, r²SCAN single point with density of states (17 atoms, 150 k-points, 1,200-point k-mesh for the density of states): 38 s on 16 vCPUs (AMD EPYC)."]}}